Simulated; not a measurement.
{"series": "Paramagnetic pairs with Si on a site of C in diamond, at the charge 0", "what_changes": "its partner (a small v is a vacancy)", "about": "These values are gathered from the members' own records, and the series may have further members that aren't given here. A pair of members is compared in the methods that have both. The methods disagree on it if two put it in opposite orders, each by more than any stated margin, and it's otherwise too close to tell if one is within that margin. Signs are counted likewise. A percentage is null where the mean size is within the margin. Agreement between methods doesn't show that they're right.", "quantities": [{"quantity": "the principal hyperfine coupling of ¹³C, for the shell and along the axis where it's largest in HSE06, in MHz", "methods_and_checks": ["These are calculated by DFT in VASP, in HSE06, a dielectric-dependent PBE0, r²SCAN and PBEsol, all at HSE06's static structure, with no spin–orbit coupling. Even in the hybrids, a small isotropic part can be off by tens of per cent or more for that reason, as each record's tests on radicals show. Each cell has one k-point. For the same spin density a coupling goes as 1/S. Against measured couplings, HSE06's median error in size was 7% for nuclei other than transition-metal guests' own, which passed our check, and 39% for those, which missed it: d³ and d⁵ ions were too small, and the d⁷ and d⁸ ions of Co, Ni and Cu too large."], "members": [{"member": "B_C, S = 1/2", "HSE06": 36.3, "DD-PBE0": 35.1, "r²SCAN": 38.6, "PBEsol": 30.6}, {"member": "N_C, S = 1/2", "HSE06": 324.0, "DD-PBE0": 307.0, "r²SCAN": 366.0, "PBEsol": 255.0}, {"member": "v_C, S = 1", "HSE06": 63.5, "DD-PBE0": 59.4, "r²SCAN": 61.1, "PBEsol": 48.3}], "agreement": {"margin": 1.0, "all methods": {"on_each_member's_sign": {"agree": 3, "disagree": 0}, "on_each_pair's_order": {"agree": 3, "disagree": 0}}, "DD-PBE0 against HSE06": {"on_each_member's_sign": {"agree": 3, "disagree": 0}, "on_each_pair's_order": {"agree": 3, "disagree": 0}, "mean_difference": -7.43, "mean_absolute_difference_as_percent_of_the_mean_size": 5.3, "mean_absolute_difference_in_changes_between_members_as_percent_of_their_mean_size": 5.5}, "r²SCAN against HSE06": {"on_each_member's_sign": {"agree": 3, "disagree": 0}, "on_each_pair's_order": {"agree": 3, "disagree": 0}, "mean_difference": 14.0, "mean_absolute_difference_as_percent_of_the_mean_size": 11.0, "mean_absolute_difference_in_changes_between_members_as_percent_of_their_mean_size": 15.4}, "PBEsol against HSE06": {"on_each_member's_sign": {"agree": 3, "disagree": 0}, "on_each_pair's_order": {"agree": 3, "disagree": 0}, "mean_difference": -30.0, "mean_absolute_difference_as_percent_of_the_mean_size": 21.2, "mean_absolute_difference_in_changes_between_members_as_percent_of_their_mean_size": 22.0}}}]}